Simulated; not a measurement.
{"property": "local vibrational modes of a defect", "host": "4H-SiC", "formula": "SiC", "defect": "P on a site of C paired with an interstitial H", "symbol": "P_C–H_i", "charge": "0", "space_group_of_the_host": "P6_3mc", "series": ["Local modes of an interstitial H paired with another defect, in 4H-SiC", "Local modes of P_C–H_i in 4H-SiC, by charge", "Local modes of P_C–H_i(0) across hosts"], "method": "Every value is calculated by DFT, and not measured, in the plane-wave PAW program VASP 6.6.1, and is in the meta-GGA r²SCAN unless it's under another method's name. The cell has 96 sites, on the lattice of r²SCAN in our DFT code, with one mean-value k-point, a cutoff of 500 eV and the PAW files C_GW_new, H_GW, P_GW and Si. Each run began with a rough one in PBEsol. The form and spin that it starts from were the lowest at this charge in HSE06, in a search of many sites, shapes and spins in our DFT code, on an earlier build, in which this charge is stable for some Fermi levels. That leaves out states whose carrier spreads into the host's bands. Such a search misses a lower form in about 4% of cases. r²SCAN relaxed that start, and moved the light atom (H#1) by ±0.02 Å along three axes. The other force constants began as the perfect supercell's in r²SCAN, with guessed springs for new bonds. Those that a local mode needs were then calculated, by further moves along it, until at least 95% of it lay along calculated moves. That analysis is by our own code. To compare methods, the screened hybrid HSE06 and the GGAs PBEsol and RPBE were each set to relax the defect in that cell, and to move it there along the highest of those modes, up to three (only the highest of a degenerate set), allowing for a small change in their shape. As a check, r²SCAN did the same in a larger cell, of 160 sites. All keep that one lattice. Each method's own would change its values. There is no dispersion term, spin–orbit coupling, temperature or zero-point expansion of the lattice.", "lab_check": "For modes of H, r²SCAN passed a check against 43 measured lines, mostly stretches, in Si, Ge, III–V and II–VI compounds and oxides. Taking the anharmonic fundamental where one is given, it was 3.3% off on average and 12% at worst, and its changes between defects in one host were 15% off, with the right sign in all 61 that were over 3%. Ten of those stretches have only a harmonic value, which was 5% too high on average. With the same anharmonic shifts, HSE06 was about 4% off (mostly too high), PBEsol 6% (mostly too low) and RPBE 3%. Over both H and heavier atoms, 45 isotope shifts were 4.6% off. Most of the measured lines were read in abstracts, reviews and tables, and no mode in a gap of the host's bands was among them.", "known_error": "In 95 defects in oxides, nitrides and other crystals with wide gaps, a cell of about twice this size changed local modes by 0.5% on average and 2.6% at most, but for one that relaxed otherwise. A 2×2×2 k-mesh changed those of about 120 defects by 0.2% on average and 3% at most. Harder PAW files at 950 eV changed 115 defects' modes by 0.5% on average and 7% at most. Moving every atom changed three defects' by at most 0.2%. A mode near a band's edge can count as local in one cell and not in another, and one can be missed if it's weakly localised, above all in a gap, or if it lies mostly on a displaced neighbour. Under 1,000 cm⁻¹ HSE06's values, which come from its forces, are now and then rough. ", "definitions": "A local mode here lies outside the perfect crystal's phonon bands (over 1% above their top, or in a gap and 2.5% clear of them), and has at least 30% of its kinetic energy on the light atoms and their neighbours. The defect's other atoms may have modes of their own, which are given apart, and only where they were calculated and lie over 2% above the bands. The point group is that of the atoms within about 3 Å of the defect, to 0.05 Å. Modes that it makes degenerate are given as one, at their mean, since the cell's shape and its k-points can split them, and can lower the point group too. Wavenumbers are harmonic unless they're called anharmonic, and are for each element's commonest isotope. Whether a mode shows in infrared absorption or Raman scattering isn't calculated. A light atom's force constants and own wavenumbers are with every other atom held, along its three principal axes, and aren't lines of a spectrum. Its quartiles are those of the wavenumbers among which its kinetic energy along that axis is shared once all atoms move. Inside the host's bands these are rough, since they rest mostly on the perfect crystal's force constants, and are no sharp lines. A small v is a vacancy.", "structure_in_r²SCAN": {"shape": "One H lies between the sites, with 3 Si at 1.54 to 1.83 Å. One P lies on a 4-fold site of C, with 4 Si at 2.14 to 2.23 Å. Those two atoms are 3.77 Å apart.", "point_group": "Cs", "atoms_Å": {"H#1": "0.000 0.000 0.000", "Si#2": "-0.001 -1.446 -0.537", "Si#3": "-1.501 0.815 -0.652", "Si#4": "1.501 0.816 -0.653", "P#5": "-0.003 -3.544 -1.280"}, "largest_force_left_eV/Å": 0.005}, "electrons_in_r²SCAN": {"net_spin_μB": 0, "least_gap_within_one_spin_at_the_k_point_eV": 2.84, "energies_of_other_net_spins_above_it_unrelaxed_eV": {"2 μB": 2.88}}, "top_of_the_host's_phonon_bands_in_r²SCAN": "956 cm⁻¹, from the force constants of a perfect cell of 160 sites. Those lack the long-range field of the longest longitudinal optical waves, which may lie higher, or in a gap. Without that field a gap among the optical bands can also close, and a mode in it then isn't listed.", "local_modes": [{"r²SCAN_wavenumber_cm⁻¹": 2011, "degeneracy": 1, "lies": "110% above the host's phonon bands", "motion": "It mainly stretches Si#2–H#1.", "shares_of_its_kinetic_energy": {"H#1": 0.98}, "moves_for_a_longest_of_1": {"H#1": "0.00 0.95 0.33"}, "changes_of_bonds_with_those_moves": {"H#1–Si#2": 1.02, "H#1–Si#3": -0.3, "H#1–Si#4": -0.3}, "direction_of_H#1's_move": "71° from the c axis", "isotopes_in_r²SCAN": [{"change": "D in place of H at H#1", "wavenumber_cm⁻¹": 1439, "shift_cm⁻¹": -572.4, "ratio_of_H's_to_D's": 1.398}], "by_method_cm⁻¹": {"r²SCAN": 2011, "HSE06": 2020, "PBEsol": 1928, "RPBE": 1950, "r²SCAN in the larger cell": 2035}, "methods'_range_as_%_of_their_mean": 4.7}, {"r²SCAN_wavenumber_cm⁻¹": 1456, "degeneracy": 1, "lies": "52% above the host's phonon bands", "shares_of_its_kinetic_energy": {"H#1": 0.94}, "moves_for_a_longest_of_1": {"H#1": "-1.00 0.00 0.01"}, "changes_of_bonds_with_those_moves": {"H#1–Si#3": -0.82, "H#1–Si#4": 0.82}, "direction_of_H#1's_move": "90° from the c axis", "isotopes_in_r²SCAN": [{"change": "D in place of H at H#1", "wavenumber_cm⁻¹": 1072, "shift_cm⁻¹": -383.7, "ratio_of_H's_to_D's": 1.358}], "by_method_cm⁻¹": {"r²SCAN": 1456, "HSE06": 1462, "PBEsol": 1410, "RPBE": 1426, "r²SCAN in the larger cell": 1455}, "methods'_range_as_%_of_their_mean": 3.6}, {"r²SCAN_wavenumber_cm⁻¹": 1340, "degeneracy": 1, "lies": "40% above the host's phonon bands", "shares_of_its_kinetic_energy": {"H#1": 0.94}, "moves_for_a_longest_of_1": {"H#1": "0.01 -0.33 0.95"}, "changes_of_bonds_with_those_moves": {"H#1–Si#3": 0.49, "H#1–Si#4": 0.48}, "direction_of_H#1's_move": "19° from the c axis", "isotopes_in_r²SCAN": [{"change": "D in place of H at H#1", "wavenumber_cm⁻¹": 998, "shift_cm⁻¹": -341.9, "ratio_of_H's_to_D's": 1.343}], "by_method_cm⁻¹": {"r²SCAN": 1340, "HSE06": 1337, "PBEsol": 1276, "RPBE": 1293, "r²SCAN in the larger cell": 1344}, "methods'_range_as_%_of_their_mean": 4.9}], "light_atoms_in_r²SCAN": [{"atom": "H#1", "neighbours_Å": {"Si#2": 1.542, "Si#3": 1.828, "Si#4": 1.829}, "principal_axes": [{"axis": "0.00 -0.95 -0.33", "force_constant_eV/Å²": 14.7, "own_wavenumber_cm⁻¹": 1992, "quartiles_cm⁻¹": [2010, 2010, 2010]}, {"axis": "1.00 0.00 -0.01", "force_constant_eV/Å²": 7.52, "own_wavenumber_cm⁻¹": 1425, "quartiles_cm⁻¹": [1460, 1460, 1460]}, {"axis": "0.01 -0.33 0.95", "force_constant_eV/Å²": 6.39, "own_wavenumber_cm⁻¹": 1313, "quartiles_cm⁻¹": [1340, 1340, 1340]}], "harmonic_zero_point_energy_saved_by_D_meV": 85}], "bonds_by_method_Å": {"H#1–Si#2": {"r²SCAN": 1.542, "HSE06": 1.544, "PBEsol": 1.565, "RPBE": 1.556, "r²SCAN in the larger cell": 1.537}}, "host_crystal": {"primitive_cell_Å": ["3.0779 0.0000 0.0000", "-1.5390 2.6655 0.0000", "0.0000 0.0000 10.0772"], "supercell_matrices": {"96 sites": [[4, 2, 0], [-2, 2, 0], [1, 2, 1]]}}, "run_times": ["r²SCAN relaxation, force constants and local modes, in VASP, in the small cell (97 atoms): 671 s on 16 vCPUs (AMD EPYC).", "HSE06 relaxation and displacements, in VASP, in the small cell (97 atoms): 1,029 s on 32 vCPUs (AMD EPYC).", "PBEsol relaxation and displacements, in VASP, in the small cell (97 atoms): 161 s on 16 vCPUs (AMD EPYC).", "RPBE relaxation and displacements, in VASP, in the small cell (97 atoms): 321 s on 16 vCPUs (AMD EPYC).", "r²SCAN relaxation and displacements, in VASP, in the main cell (161 atoms): 1,157 s on 16 vCPUs (AMD EPYC).", "r²SCAN single point at another spin, in VASP, in the small cell (97 atoms): 132 s on 16 vCPUs (AMD EPYC)."]}